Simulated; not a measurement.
{"series": "A film of wurtzite AlN (0001), 8 cation planes thick, at the polar bulk's lattice, between RhAl(110) electrodes, polarised upwards, with one N vacancy", "what_changes": "the defect's depth, from the bottom", "about": "These values are gathered from the members' own records, and the series may have further members that aren't given here. A pair of members is compared in the methods that have both. The methods disagree on it if two put it in opposite orders, each by more than any stated margin, and it's otherwise too close to tell if one is within that margin. Signs are counted likewise. A percentage is null where the mean size is within the margin. Agreement between methods doesn't show that they're right.", "quantities": [{"quantity": "the energy to make the defect, in eV, against half of N₂", "methods_and_checks": ["Each is a shorted, periodic stack at 0 K, relaxed in r²SCAN+rVV10 in VASP from one domain, with interfaces that the learned potential PET-MAD proposed. The other methods are single points on that structure. The electrodes are strained onto the film, by amounts and in cells that can differ between members. An alloy is one ordered arrangement. A stack with an electrode of pure Fe, Co or Ni has collinear spin, and any other has no spin, even if it's magnetic. A defect can trade electrons with the electrodes, and a charged one is then a sheet of charge, which can cost more than a dilute one would. These energies have no measured values to be checked against. Faces of nearly the same energy can have very different barriers, and the search can miss a lower one. Between HfO₂, Hf₀.₅Zr₀.₅O₂ and ZrO₂ on one electrode, beyond the usual shift between those films, 30% of the barriers differed by over 0.25 eV (14% of their mean), and the worst by 2.5 eV, which can reverse the change on switching. So such a difference may come from the face that was found, and not from the film or electrode."], "members": [{"member": "in the outermost layer at the bottom face", "note": "There is one in 83 Å², and the emptied site is -0.5 Å above the bottom cation plane. It has doubts on a distorted electrode and the k-mesh.", "r²SCAN+rVV10": 2.66, "PBEsol": 2.26, "LDA": 2.61, "RPBE": 1.87}, {"member": "in the outermost layer at the top face", "note": "There is one in 83 Å², and the emptied site is 16.7 Å above the bottom cation plane. It has doubts on the k-mesh.", "r²SCAN+rVV10": 3.59, "PBEsol": 3.1, "LDA": 3.55, "RPBE": 2.58}], "agreement": {"margin": 0.05, "all methods": {"on_each_member's_sign": {"agree": 2, "disagree": 0}, "on_each_pair's_order": {"agree": 1, "disagree": 0}}, "PBEsol against r²SCAN+rVV10": {"on_each_member's_sign": {"agree": 2, "disagree": 0}, "on_each_pair's_order": {"agree": 1, "disagree": 0}, "mean_difference": -0.445, "mean_absolute_difference_as_percent_of_the_mean_size": 14.2, "mean_absolute_difference_in_changes_between_members_as_percent_of_their_mean_size": 9.7}, "LDA against r²SCAN+rVV10": {"on_each_member's_sign": {"agree": 2, "disagree": 0}, "on_each_pair's_order": {"agree": 1, "disagree": 0}, "mean_difference": -0.045, "mean_absolute_difference_as_percent_of_the_mean_size": 1.4, "mean_absolute_difference_in_changes_between_members_as_percent_of_their_mean_size": 1.1}, "RPBE against r²SCAN+rVV10": {"on_each_member's_sign": {"agree": 2, "disagree": 0}, "on_each_pair's_order": {"agree": 1, "disagree": 0}, "mean_difference": -0.9, "mean_absolute_difference_as_percent_of_the_mean_size": 28.8, "mean_absolute_difference_in_changes_between_members_as_percent_of_their_mean_size": 23.7}}}]}